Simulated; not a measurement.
{"material": "I4₁/amd HfSiO₄(100) on P6₃mc CdS(10-10)", "family": "junctions of semiconductors and insulators", "design": {"substrate": "CdS", "film": "HfSiO4", "fit": 1}, "method": "One abrupt interface between two stoichiometric slabs in vacuum, at 0 K, with the film strained to the substrate. Indices are on the axes of each space group's standard setting. Each crystal was relaxed beforehand in r²SCAN+rVV10 in VASP. The learned potential PET-MAD ranked its faces and endings, and with D3 chose the arrangement, and but for magnetic metals and some other magnets set the film's thinning and inner displacements and each slab's far face, which DFT holds as they are. r²SCAN+rVV10 in our DFT code (PAW, 480 eV, dipole correction) relaxed up to 6 Å on each side of the interface, and the same atoms of each slab alone, for up to three pairs of endings. The values are those of the pair with the highest work of separation less the cost of its two cuts, which is the potential's less what the bare slabs gain in DFT. Band edges are those of the unstrained bulk crystals in HSE06, plus any spin–orbit shift from r²SCAN in VASP, lined up by the atoms' potentials in each slab's middle, and followed to the interface along any field there.", "check_against_measurements": {"summary": "The valence offsets were compared with published measurements on 103 pairs, whatever face was measured, and the conduction offsets on 40, many of them derived from measured gaps. They were 0.91 and 0.93 eV off (root mean square). Half of the valence offsets were within 0.38 eV, but 19 missed by over 1 eV, and the worst by 3.9 eV. Sorted afterwards, those with a face that is said to be made neutral by a partly filled plane, or with a warning of a field, did no better than predicting no change, and those with a gap of over 6 eV were about 1.2 eV off. The work and the dipole are unchecked. About a fifth of the library was added after this comparison: most of its magnets, ordered alloys and semimetals, every crystal of over 24 atoms, and those with Pr, Nd or a noble gas.", "properties": {"valence offset": {"bar": "missed, with a mean error in a change of 0.92 eV, against a bar of 0.35 and 1.76 for predicting no change", "least_change_taken_as_resolved": "0.95 eV"}, "conduction offset": {"bar": "missed, with a mean error in a change of 0.70 eV, against a bar of 0.35 and 1.42 for predicting no change", "least_change_taken_as_resolved": "0.95 eV"}}}, "warnings": ["Nothing tests how far the two crystals would react in time, or whether this interface could be grown. Other faces, endings or oxygen contents can give very different values."], "caution": "Some of these results are doubtful; see the notes after them.", "substrate": {"formula": "CdS", "space_group": "P6_3mc", "lattice_lengths_A": [4.149, 4.149, 6.761], "face": "(10-10)", "cells_in_the_ending": 1, "outer_planes_before_relaxing": "CdS, CdS at 1.2 Å", "on_the_relaxed_bare_face": "each element's outermost atom lies at a depth of 0.0 Å for S and 0.8 Å for Cd", "hse06_gap_eV": 2.19, "r2scan_rvv10_gap_without_spin_orbit_coupling_eV": 1.59, "spin_orbit_coupling_included": true, "bare_ionisation_energy_eV": 6.74, "bare_electron_affinity_eV": 4.55}, "film": {"formula": "HfSiO4", "space_group": "I4_1/amd", "lattice_lengths_A": [6.557, 6.557, 5.963], "face": "(100)", "cells_in_the_ending": 1, "outer_planes_before_relaxing": "O₂, Hf₂Si₂O₄ at 1.2 Å, O₂ at 2.4 Å", "on_the_relaxed_bare_face": "each element's outermost atom lies at a depth of 0.0 Å for O, 1.0 Å for Si and 1.2 Å for Hf", "note": "The lattice lengths are the unstrained crystal's, and the bare levels the strained film's.", "hse06_gap_eV": 7.29, "r2scan_rvv10_gap_without_spin_orbit_coupling_eV": 6.06, "spin_orbit_coupling_included": true, "bare_ionisation_energy_eV": 8.99, "bare_electron_affinity_eV": 1.7}, "fit": "2 cells of HfSiO₄(100) on 3 of CdS(10-10), with [010] along [0001], in 84.2 Å² and 216 atoms; the film is strained by +4.4% and +3.1% in the plane and −1.9% along its normal", "values": {"valence_offset_eV": -2.94, "conduction_offset_eV": 2.16, "work_of_separation_J_per_m2": 0.45, "shortest_distance_across_A": 2.41, "interface_dipole_eV": -0.69, "alignment": "straddling (type I), with the lower conduction edge in CdS and the higher valence edge in CdS"}, "standard_errors": {}, "definitions": {"valence_offset_eV": "The film's valence edge less the substrate's.", "conduction_offset_eV": "The film's conduction edge less the substrate's.", "work_of_separation_J_per_m2": "The energy to part the interface into two relaxed slabs, with the film still strained.", "shortest_distance_across_A": "The shortest distance between an atom of the substrate and one of the film.", "interface_dipole_eV": "How far joining raises the film's levels against the substrate's, from where a common vacuum level puts them."}, "search": ["the learned potential PET-MAD, with D3's dispersion, relaxed 32 placings, and has a work of separation of 0.43 J/m² for this one", "CdS ends, before relaxing and in one cell of its face, in CdS, CdS at 1.2 Å", "HfSiO₄ ends, before relaxing and in one cell of its face, in O₂, Hf₂Si₂O₄ at 1.2 Å, O₂ at 2.4 Å"], "other_endings": [], "bonding": "shortest distance across 2.41 Å (O–Cd, the film's atom first); contacts within 1.17 times their covalent radii and 0.7 Å of both atoms' shortest: O–Cd 3.6 per nm² at 2.41–2.43 Å, Hf–S 2.4 per nm² at 2.75–2.92 Å", "structure": {"cell_A": [[0.0, 6.761, 0.0], [-12.448, 0.0, 0.0], [0.0, 0.0, 53.76]], "symbols": "Cd S Cd S Cd S Cd S Cd S Cd S Cd S Cd S Cd S Cd S Cd S Cd S Cd S Cd S Cd S Cd S Cd S Cd S Cd S Cd S Cd S Cd S Cd S Cd S Cd S Cd S Cd S Cd S Cd S Cd S Cd S Cd S Cd S Cd S Cd S Cd S O O Hf Hf Si Si O O O O O O O O Hf Hf Si Si O O O O O O O O Hf Hf Si Si O O O O O O O O Hf Hf Si Si O O O O O O O O Hf Hf Si Si O O O O O O O O Hf Hf Si Si O O O O O O O O Hf Hf Si Si O O O O O O O O Hf Hf Si Si O O O O O O O O Hf Hf Si Si O O O O O O O O Hf Hf Si Si O O O O O O O O Hf Hf Si Si O O O O O O O O Hf Hf Si Si O O O O O O", "substrate_atoms": 72, "positions_from_the_learned_potential_A": [[-6.22, 6.3, 7.88], [-6.22, 4.02, 7.13], [-8.3, 3.36, 8.37], [-8.3, 0.77, 8.52], [-4.15, 6.71, 10.94], [-4.15, 4.18, 10.84], [-6.22, 3.38, 12.06], [-6.22, 0.84, 12.06], [-6.22, 0.0, 14.46], [-6.22, 4.22, 14.46], [-8.3, 3.38, 15.66], [-8.3, 0.84, 15.66], [-4.15, 0.0, 18.05], [-4.15, 4.22, 18.05], [-6.22, 3.38, 19.25], [-6.22, 0.84, 19.25], [-6.22, 0.0, 21.65], [-6.22, 4.22, 21.65], [-8.32, 3.37, 22.87], [-8.25, 0.85, 22.7], [-4.15, 6.58, 26.5], [-4.18, 4.38, 25.07], [-6.09, 3.04, 25.8], [-6.61, 0.8, 26.65], [-2.07, 6.3, 7.88], [-2.07, 4.02, 7.13], [-4.15, 3.36, 8.37], [-4.15, 0.77, 8.52], [-12.45, 6.71, 10.94], [-12.45, 4.18, 10.84], [-2.07, 3.38, 12.06], [-2.07, 0.84, 12.06], [-2.07, 0.0, 14.46], [-2.07, 4.22, 14.46], [-4.15, 3.38, 15.66], [-4.15, 0.84, 15.66], [-0.0, 0.0, 18.05], [-0.0, 4.22, 18.05], [-2.07, 3.38, 19.25], [-2.07, 0.84, 19.25], [-2.07, 0.0, 21.65], [-2.07, 4.22, 21.65], [-4.15, 3.2, 22.64], [-4.15, 0.76, 23.01], [-0.04, 6.72, 25.13], [-0.07, 4.23, 25.27], [-2.23, 3.07, 25.75], [-1.71, 0.89, 26.76], [-10.37, 6.3, 7.88], [-10.37, 4.02, 7.13], [-12.45, 3.36, 8.37], [-12.45, 0.77, 8.52], [-8.3, 6.71, 10.94], [-8.3, 4.18, 10.84], [-10.37, 3.38, 12.06], [-10.37, 0.84, 12.06], [-10.37, 0.0, 14.46], [-10.37, 4.22, 14.46], [-12.45, 3.38, 15.66], [-12.45, 0.84, 15.66], [-8.3, 0.0, 18.05], [-8.3, 4.22, 18.05], [-10.37, 3.38, 19.25], [-10.37, 0.84, 19.25], [-10.37, 0.0, 21.65], [-10.37, 4.22, 21.65], [-12.42, 3.37, 22.85], [-0.05, 0.85, 22.71], [-8.3, 6.63, 25.07], [-8.27, 4.16, 25.31], [-10.45, 3.21, 26.49], [-10.36, 1.12, 25.26], [-6.99, 1.39, 46.63], [-7.91, 4.76, 46.63], [-3.39, 4.76, 45.44], [-5.28, 1.38, 45.44], [-2.02, 1.38, 45.6], [-6.66, 4.76, 45.6], [-3.15, 0.16, 45.6], [-5.53, 5.99, 45.6], [-3.15, 2.6, 45.6], [-5.52, 3.54, 45.6], [-7.72, 4.76, 44.27], [-7.17, 1.38, 44.27], [-3.96, 4.77, 43.45], [-4.71, 1.38, 43.45], [-6.67, 1.38, 42.26], [-2.0, 4.77, 42.26], [-5.13, 4.76, 42.27], [-3.54, 1.38, 42.27], [-6.21, 3.52, 42.26], [-2.46, 2.63, 42.27], [-6.21, 6.0, 42.26], [-2.46, 0.14, 42.26], [-4.66, 1.38, 41.06], [-4.02, 4.77, 41.05], [-7.13, 1.39, 40.24], [-7.77, 4.76, 40.24], [-3.53, 4.76, 39.04], [-5.15, 1.38, 39.04], [-2.03, 1.38, 39.04], [-6.64, 4.76, 39.04], [-3.1, 0.13, 39.04], [-5.58, 6.02, 39.04], [-3.1, 2.63, 39.04], [-5.57, 3.51, 39.04], [-7.77, 4.76, 37.84], [-7.13, 1.39, 37.84], [-4.02, 4.77, 37.03], [-4.65, 1.38, 37.02], [-6.64, 1.38, 35.83], [-2.03, 4.76, 35.83], [-5.15, 4.76, 35.82], [-3.52, 1.38, 35.83], [-6.21, 3.51, 35.83], [-2.47, 2.64, 35.83], [-6.21, 6.01, 35.82], [-2.46, 0.13, 35.82], [-4.66, 1.38, 34.63], [-4.02, 4.77, 34.63], [-7.13, 1.39, 33.81], [-7.77, 4.76, 33.81], [-3.55, 4.76, 32.63], [-5.15, 1.39, 32.63], [-2.02, 1.39, 32.6], [-6.64, 4.76, 32.62], [-3.1, 0.14, 32.59], [-5.57, 6.0, 32.59], [-3.1, 2.63, 32.6], [-5.57, 3.52, 32.61], [-7.8, 4.73, 31.4], [-7.11, 1.38, 31.37], [-4.02, 4.71, 30.6], [-4.66, 1.44, 30.62], [-6.49, 1.36, 29.33], [-2.06, 4.82, 29.51], [-5.09, 4.77, 29.31], [-3.46, 1.41, 29.46], [-6.19, 3.54, 29.17], [-2.39, 2.66, 29.41], [-6.24, 5.97, 29.37], [-2.39, 0.17, 29.58], [-4.55, 1.35, 28.28], [-3.86, 4.93, 28.23], [-0.77, 1.39, 46.63], [-1.69, 4.76, 46.63], [-9.62, 4.76, 45.44], [-11.51, 1.38, 45.44], [-8.24, 1.38, 45.6], [-0.43, 4.76, 45.6], [-9.37, 0.16, 45.6], [-11.75, 5.99, 45.6], [-9.37, 2.6, 45.6], [-11.75, 3.54, 45.6], [-1.5, 4.76, 44.27], [-0.95, 1.38, 44.27], [-10.19, 4.77, 43.45], [-10.94, 1.38, 43.45], [-0.44, 1.38, 42.26], [-8.23, 4.77, 42.26], [-11.36, 4.76, 42.27], [-9.77, 1.38, 42.27], [-12.44, 3.52, 42.26], [-8.69, 2.63, 42.27], [-12.44, 6.0, 42.26], [-8.68, 0.14, 42.26], [-10.88, 1.38, 41.06], [-10.24, 4.77, 41.05], [-0.91, 1.39, 40.24], [-1.54, 4.76, 40.24], [-9.75, 4.76, 39.04], [-11.37, 1.38, 39.04], [-8.26, 1.38, 39.04], [-0.41, 4.76, 39.04], [-9.32, 0.13, 39.04], [-11.8, 6.02, 39.04], [-9.32, 2.63, 39.04], [-11.8, 3.51, 39.04], [-1.55, 4.76, 37.84], [-0.9, 1.39, 37.84], [-10.24, 4.77, 37.03], [-10.88, 1.38, 37.02], [-0.41, 1.38, 35.83], [-8.26, 4.76, 35.83], [-11.37, 4.76, 35.82], [-9.75, 1.38, 35.83], [-12.43, 3.51, 35.83], [-8.69, 2.64, 35.83], [-12.43, 6.01, 35.82], [-8.69, 0.13, 35.82], [-10.88, 1.38, 34.63], [-10.24, 4.77, 34.63], [-0.91, 1.39, 33.81], [-1.54, 4.76, 33.81], [-9.77, 4.76, 32.63], [-11.34, 1.39, 32.61], [-8.24, 1.38, 32.58], [-0.4, 4.77, 32.64], [-9.31, 0.13, 32.59], [-11.78, 6.01, 32.61], [-9.32, 2.62, 32.59], [-11.77, 3.53, 32.6], [-1.55, 4.77, 31.44], [-0.84, 1.42, 31.42], [-10.25, 4.77, 30.56], [-10.85, 1.36, 30.6], [-0.36, 1.4, 29.39], [-8.34, 4.77, 29.45], [-11.36, 4.77, 29.3], [-9.76, 1.39, 29.32], [-0.07, 3.59, 29.28], [-8.61, 2.6, 29.26], [-0.02, 6.01, 29.29], [-8.71, 0.11, 29.27], [-11.0, 1.55, 28.26], [-10.17, 4.68, 28.19]], "relaxed_positions_A": [[-6.22, 6.3, 7.88], [-6.22, 4.02, 7.13], [-8.3, 3.36, 8.37], [-8.3, 0.77, 8.52], [-4.15, 6.71, 10.94], [-4.15, 4.18, 10.84], [-6.22, 3.38, 12.06], [-6.22, 0.84, 12.06], [-6.22, 0.0, 14.46], [-6.22, 4.22, 14.46], [-8.3, 3.38, 15.66], [-8.3, 0.84, 15.66], [-4.15, 0.0, 18.05], [-4.15, 4.22, 18.05], [-6.22, 3.38, 19.25], [-6.22, 0.84, 19.25], [-6.22, 0.0, 21.65], [-6.22, 4.22, 21.65], [-8.31, 3.39, 22.85], [-8.27, 0.87, 22.68], [-4.18, 6.51, 26.45], [-4.17, 4.26, 25.06], [-6.05, 2.89, 25.8], [-6.63, 0.64, 26.6], [-2.07, 6.3, 7.88], [-2.07, 4.02, 7.13], [-4.15, 3.36, 8.37], [-4.15, 0.77, 8.52], [-12.45, 6.71, 10.94], [-12.45, 4.18, 10.84], [-2.07, 3.38, 12.06], [-2.07, 0.84, 12.06], [-2.07, 0.0, 14.46], [-2.07, 4.22, 14.46], [-4.15, 3.38, 15.66], [-4.15, 0.84, 15.66], [0.0, 0.0, 18.05], [0.0, 4.22, 18.05], [-2.07, 3.38, 19.25], [-2.07, 0.84, 19.25], [-2.07, 0.0, 21.65], [-2.07, 4.22, 21.65], [-4.15, 3.18, 22.62], [-4.15, 0.73, 23.05], [0.01, 6.63, 25.13], [-0.08, 4.09, 25.29], [-2.24, 2.92, 25.75], [-1.73, 0.76, 26.78], [-10.37, 6.3, 7.88], [-10.37, 4.02, 7.13], [-12.45, 3.36, 8.37], [-12.45, 0.77, 8.52], [-8.3, 6.71, 10.94], [-8.3, 4.18, 10.84], [-10.37, 3.38, 12.06], [-10.37, 0.84, 12.06], [-10.37, 0.0, 14.46], [-10.37, 4.22, 14.46], [-12.45, 3.38, 15.66], [-12.45, 0.84, 15.66], [-8.3, 0.0, 18.05], [-8.3, 4.22, 18.05], [-10.37, 3.38, 19.25], [-10.37, 0.84, 19.25], [-10.37, 0.0, 21.65], [-10.37, 4.22, 21.65], [-12.44, 3.37, 22.83], [-0.03, 0.83, 22.79], [-8.27, 6.49, 24.89], [-8.24, 4.02, 25.33], [-10.45, 3.02, 26.32], [-10.26, 0.59, 25.93], [-7.07, 1.3, 46.59], [-7.99, 4.67, 46.59], [-3.48, 4.67, 45.4], [-5.37, 1.29, 45.4], [-2.1, 1.29, 45.56], [-6.74, 4.68, 45.56], [-3.23, 0.07, 45.57], [-5.61, 5.9, 45.57], [-3.23, 2.51, 45.57], [-5.61, 3.46, 45.57], [-7.81, 4.68, 44.23], [-7.26, 1.29, 44.23], [-4.04, 4.68, 43.41], [-4.8, 1.29, 43.41], [-6.75, 1.3, 42.22], [-2.09, 4.68, 42.22], [-5.22, 4.67, 42.23], [-3.62, 1.3, 42.23], [-6.3, 3.43, 42.23], [-2.55, 2.54, 42.23], [-6.3, 5.91, 42.23], [-2.54, 0.06, 42.23], [-4.74, 1.29, 41.02], [-4.1, 4.68, 41.02], [-7.21, 1.3, 40.2], [-7.85, 4.67, 40.2], [-3.61, 4.68, 39.0], [-5.23, 1.3, 39.0], [-2.12, 1.3, 39.0], [-6.72, 4.68, 39.0], [-3.18, 0.04, 39.0], [-5.66, 5.93, 39.0], [-3.18, 2.54, 39.0], [-5.66, 3.43, 39.0], [-7.85, 4.68, 37.8], [-7.21, 1.3, 37.8], [-4.1, 4.68, 36.99], [-4.74, 1.29, 36.99], [-6.72, 1.29, 35.79], [-2.12, 4.68, 35.79], [-5.23, 4.68, 35.79], [-3.61, 1.3, 35.79], [-6.29, 3.42, 35.79], [-2.55, 2.55, 35.79], [-6.29, 5.93, 35.79], [-2.54, 0.05, 35.79], [-4.74, 1.29, 34.59], [-4.1, 4.68, 34.59], [-7.21, 1.3, 33.77], [-7.85, 4.67, 33.77], [-3.63, 4.68, 32.58], [-5.25, 1.3, 32.58], [-2.1, 1.3, 32.56], [-6.74, 4.67, 32.56], [-3.18, 0.06, 32.56], [-5.66, 5.92, 32.56], [-3.17, 2.55, 32.56], [-5.67, 3.43, 32.57], [-7.89, 4.65, 31.36], [-7.18, 1.29, 31.34], [-4.12, 4.62, 30.57], [-4.74, 1.37, 30.6], [-6.57, 1.28, 29.28], [-2.13, 4.76, 29.46], [-5.17, 4.7, 29.28], [-3.55, 1.34, 29.44], [-6.27, 3.47, 29.11], [-2.46, 2.58, 29.38], [-6.3, 5.91, 29.34], [-2.49, 0.09, 29.58], [-4.63, 1.3, 28.25], [-3.93, 4.86, 28.21], [-0.85, 1.3, 46.59], [-1.77, 4.67, 46.59], [-9.7, 4.67, 45.4], [-11.59, 1.29, 45.4], [-8.33, 1.29, 45.56], [-0.52, 4.68, 45.56], [-9.45, 0.07, 45.57], [-11.84, 5.9, 45.57], [-9.46, 2.51, 45.57], [-11.83, 3.46, 45.57], [-1.58, 4.68, 44.23], [-1.03, 1.29, 44.23], [-10.27, 4.68, 43.41], [-11.02, 1.29, 43.41], [-0.53, 1.3, 42.22], [-8.31, 4.68, 42.22], [-11.44, 4.67, 42.23], [-9.85, 1.3, 42.23], [-12.52, 3.43, 42.23], [-8.77, 2.54, 42.23], [-12.52, 5.91, 42.23], [-8.77, 0.06, 42.23], [-10.96, 1.29, 41.02], [-10.32, 4.68, 41.02], [-0.99, 1.3, 40.2], [-1.63, 4.67, 40.2], [-9.83, 4.68, 39.0], [-11.45, 1.3, 39.0], [-8.34, 1.3, 39.0], [-0.5, 4.68, 39.0], [-9.4, 0.04, 39.0], [-11.89, 5.93, 39.0], [-9.41, 2.54, 39.0], [-11.88, 3.43, 39.0], [-1.63, 4.68, 37.8], [-0.99, 1.3, 37.8], [-10.32, 4.68, 36.99], [-10.96, 1.29, 36.99], [-0.5, 1.29, 35.79], [-8.34, 4.68, 35.79], [-11.45, 4.68, 35.79], [-9.83, 1.3, 35.79], [-12.52, 3.42, 35.79], [-8.77, 2.55, 35.79], [-12.52, 5.93, 35.79], [-8.77, 0.05, 35.79], [-10.96, 1.29, 34.59], [-10.32, 4.68, 34.59], [-0.99, 1.3, 33.77], [-1.63, 4.67, 33.77], [-9.86, 4.68, 32.57], [-11.43, 1.3, 32.57], [-8.33, 1.29, 32.54], [-0.49, 4.68, 32.59], [-9.39, 0.03, 32.58], [-11.87, 5.92, 32.57], [-9.4, 2.54, 32.56], [-11.86, 3.45, 32.57], [-1.65, 4.7, 31.41], [-0.91, 1.34, 31.39], [-10.35, 4.69, 30.53], [-10.88, 1.26, 30.61], [-0.46, 1.36, 29.34], [-8.44, 4.69, 29.38], [-11.44, 4.71, 29.25], [-9.85, 1.33, 29.3], [-0.2, 3.56, 29.26], [-8.67, 2.51, 29.24], [-0.08, 5.97, 29.24], [-8.81, 0.02, 29.24], [-11.12, 1.61, 28.32], [-10.23, 4.56, 28.16]], "largest_force_eV_per_A": 0.096}, "notes_on_the_results": {"warnings": ["In the slab of HfSiO₄, the elements' potentials have shifted from the bulk's by amounts that differ by 0.49 eV, and their mean places its edges.", "The joined cell has rearranged, moving an atom of Cd in CdS by 1.2 Å, and another search could end elsewhere."]}, "run_times": ["structure search with the learned potential PET-MAD and D3 (216 atoms): 574 s on 16 vCPUs (Intel Xeon).", "r²SCAN+rVV10 potentials and edges of a bulk crystal in our DFT code, 2 runs (4 to 12 atoms): 5 to 7 s each on 16 vCPUs (AMD EPYC, Intel Xeon).", "HSE06 band edges of a bulk crystal in our DFT code, 2 runs (4 to 12 atoms): 23 to 29 s each on 16 vCPUs (Intel Xeon).", "r²SCAN+rVV10 relaxation of a slab in our DFT code, 3 runs (72 to 216 atoms): 72 to 3,340 s each on 16 vCPUs (AMD EPYC).", "r²SCAN+rVV10 single point of a slab in our DFT code, 3 runs (72 to 216 atoms): 62 to 398 s each on 16 vCPUs (AMD EPYC)."]}